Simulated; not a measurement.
{"formula": "HfAs8O18", "space_group": "C2/c", "property": "Bader charges", "method": {"name": "r²SCAN, with Bader's analysis of the density", "program": "our DFT code", "known_error": "In our tests on over 100 crystals, our DFT code's and VASP's mean charges of an element differed by 0.01 e in the median, and by about 0.3 e at most, in perchlorates, where our DFT code's match a calculation with all the electrons."}, "notes": ["Sites are numbered by element in the order of the structure's list, and are given only where an element's atoms differ by 0.05 e or more.", "A Bader charge is not an oxidation state: in a salt it's usually smaller, and in an alloy it also counts how the atoms share the space.", "Our own script averages the atoms' charges, and gives any maximum of the density on a bond between two like atoms of a non-metal or metalloid to those atoms.", "The values leave out spin–orbit coupling.", "The remaining notes are on the crystal's structure and ground state.", "The gap in r²SCAN is typically 20 to 30% too narrow, by our tests."], "structure": {"cell": {"a": 17.928, "b": 4.88, "c": 17.132, "beta": 98.29}, "sites": [["Hf", "4e", 0, 0.2089, 0.25], ["As", "8f", 0.0029, 0.284, 0.6007], ["As", "8f", 0.125, 0.3014, 0.4823], ["As", "8f", 0.1425, 0.2919, 0.7741], ["As", "8f", 0.1953, 0.3327, 0.1364], ["O", "8f", 0.0355, 0.0245, 0.8559], ["O", "8f", 0.0458, 0.4593, 0.1542], ["O", "8f", 0.0672, 0.1385, 0.5476], ["O", "8f", 0.0687, 0.3878, 0.9718], ["O", "8f", 0.0898, 0.4639, 0.3072], ["O", "8f", 0.0984, 0.0259, 0.7276], ["O", "8f", 0.1955, 0.4354, 0.5558], ["O", "8f", 0.2021, 0.1931, 0.8572], ["O", "8f", 0.206, 0.4108, 0.7153]], "relaxed_in": "r²SCAN", "starting_structure": "a guess, made by putting other elements into another crystal's structure, and relaxing or resizing it with learned potentials"}, "values": {"mean_charges_e": {"Hf": 2.85, "As": 2.39, "O": -1.22}, "charges_of_unlike_sites_e": {"As1": 2.87, "As2": 1.92, "As3": 2.88, "As4": 1.88}, "mean_basin_volumes_Å3": {"Hf": 9.7, "As": 12.0, "O": 14.6}}, "ground_state": {"method": "r²SCAN", "program": "our DFT code", "energy_above_hull_meV_per_atom": 0, "magnetic_order": "none"}, "run_times": {"this_property": ["Our DFT code, r²SCAN single point with Bader charges (54 atoms, 60 k-points): 50 s on 16 vCPUs (AMD EPYC)."]}}